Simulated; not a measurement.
{"series": "Wet etching by H₂O₂ with NH₃, as an oxidant, with 3 further water molecules: M(OH) with three M′H₃ groups, one of which leaves", "what_changes": "the elements M and M′", "about": "These values are gathered from the members' own records, and the series may have further members that aren't given here. A pair of members is compared in the methods that have both. The methods disagree on it if two put it in opposite orders, each by more than any stated margin, and it's otherwise too close to tell if one is within that margin. Signs are counted likewise. A percentage is null where the mean size is within the margin. Agreement between methods doesn't show that they're right.", "quantities": [{"quantity": "the free-energy barrier at 25 °C, in kJ/mol, as the largest rise from the separate reactants, their complex or an intermediate", "methods_and_checks": ["Each cluster is a free molecule, whose name gives the bond that breaks after a dash, or as atoms 1 and 2 of its SMILES, and one step's rate isn't a film's etch rate. The functionals' values are def2-TZVPD single points by PySCF 2.15.1, in SMD water unless another continuum is named, on B3LYP-D4's structures, which a learned potential proposed, and with B3LYP-D4's vibrations. Any CCSD(T) is Psi4 1.11's DLPNO, with MP2's correction to the basis limit and ωB97M-V's solvation. The separate reactants are the cluster alone, and the etchant with its waters, each at 1 mol/L but for water, which is pure. Every method's barrier is along the path whose top is the lowest found by ωB97M-V, though it may start from a minimum beside that path, and every method's highest free energy is on that same path, which needn't be the lowest by the other methods. These calculations missed their check against measurements. ωB97M-V's barriers are 13 kJ/mol (17%) off on average for molecules in water, and order 49 of 53 clearly different pairs rightly, but its differences are about as far off as the measured ones are large. Against films' etch rates it's 27 kJ/mol (30%) off for Si, Ge and their compounds, and 44 (54%) too low for metals' oxides. It orders only 24 of 35 clear pairs of films rightly, and wrongly makes nitride faster than silica in dilute HF, and Ge slower than Si in H₂O₂.", "In our oxidations by peroxides, ωB97M-V is on average 14 kJ/mol (about 12% of the barrier) above CCSD(T) at 100 highest saddles whose O–O is over 1.7 Å, by up to 49, but on average level with it at 292 shorter ones. So a barrier with a long O–O is probably too high, and its choice between two mechanisms with unlike O–O lengths is unreliable.", "The products' complex is the lowest oxidised form that was found, which may lie further steps beyond the last saddle.", "The etchant's parts start together, and the cost of bringing them together from a dilute bath is left out."], "members": [{"member": "Si(SiH₃)₂(OH)–SiH₃", "note": "Oxidation in several steps. Its zero leaves out the coming together of NH₃ and H₂O₂ from a dilute bath, whose free energy is +3 kJ/mol by ωB97M-V at 1 mol/L, from three waters round each.", "ωB97M-V": 52.2, "PBE0-D3(BJ)": 56.9, "r²SCAN-D4": 45.2, "LC-ωPBE-D3(BJ)": 71.3, "ωB97M-V in C-PCM": 57.9}, {"member": "Si(GeH₃)₂(OH)–GeH₃", "note": "Oxidation in several steps. Its zero leaves out the coming together of NH₃ and H₂O₂ from a dilute bath, whose free energy is +3 kJ/mol by ωB97M-V at 1 mol/L, from three waters round each.", "ωB97M-V": 68.7, "PBE0-D3(BJ)": 71.7, "r²SCAN-D4": 61.4, "LC-ωPBE-D3(BJ)": 83.2, "ωB97M-V in C-PCM": 73.2}, {"member": "Ge(SiH₃)₂(OH)–SiH₃", "note": "Oxidation in several steps. Its zero leaves out the coming together of NH₃ and H₂O₂ from a dilute bath, whose free energy is +3 kJ/mol by ωB97M-V at 1 mol/L, from three waters round each. Its record lists a doubt.", "ωB97M-V": 55.8, "PBE0-D3(BJ)": 49.6, "r²SCAN-D4": 37.7, "LC-ωPBE-D3(BJ)": 80.2, "ωB97M-V in C-PCM": 56.0}, {"member": "Ge(GeH₃)₂(OH)–GeH₃", "note": "Oxidation in several steps. Its zero leaves out the coming together of NH₃ and H₂O₂ from a dilute bath, whose free energy is +3 kJ/mol by ωB97M-V at 1 mol/L, from three waters round each.", "ωB97M-V": 108.3, "PBE0-D3(BJ)": 95.0, "r²SCAN-D4": 65.5, "LC-ωPBE-D3(BJ)": 129.0, "ωB97M-V in C-PCM": 110.6}], "agreement": {"margin": 4.0, "all methods": {"on_each_member's_sign": {"agree": 4, "disagree": 0}, "on_each_pair's_order": {"agree": 4, "disagree": 1, "too_close_to_tell": 1}}, "PBE0-D3(BJ) against ωB97M-V": {"on_each_member's_sign": {"agree": 4, "disagree": 0}, "on_each_pair's_order": {"agree": 5, "disagree": 0, "too_close_to_tell": 1}, "mean_difference": -2.95, "mean_absolute_difference_as_percent_of_the_mean_size": 9.5, "mean_absolute_difference_in_changes_between_members_as_percent_of_their_mean_size": 34.9}, "r²SCAN-D4 against ωB97M-V": {"on_each_member's_sign": {"agree": 4, "disagree": 0}, "on_each_pair's_order": {"agree": 5, "disagree": 0, "too_close_to_tell": 1}, "mean_difference": -18.8, "mean_absolute_difference_as_percent_of_the_mean_size": 26.4, "mean_absolute_difference_in_changes_between_members_as_percent_of_their_mean_size": 65.2}, "LC-ωPBE-D3(BJ) against ωB97M-V": {"on_each_member's_sign": {"agree": 4, "disagree": 0}, "on_each_pair's_order": {"agree": 4, "disagree": 0, "too_close_to_tell": 2}, "mean_difference": 19.7, "mean_absolute_difference_as_percent_of_the_mean_size": 27.6, "mean_absolute_difference_in_changes_between_members_as_percent_of_their_mean_size": 17.3}, "ωB97M-V in C-PCM against ωB97M-V": {"on_each_member's_sign": {"agree": 4, "disagree": 0}, "on_each_pair's_order": {"agree": 5, "disagree": 0, "too_close_to_tell": 1}, "mean_difference": 3.17, "mean_absolute_difference_as_percent_of_the_mean_size": 4.5, "mean_absolute_difference_in_changes_between_members_as_percent_of_their_mean_size": 10.3}}}, {"quantity": "the path's highest free energy above the separate reactants at 25 °C, in kJ/mol", "methods_and_checks": ["Each cluster is a free molecule, whose name gives the bond that breaks after a dash, or as atoms 1 and 2 of its SMILES, and one step's rate isn't a film's etch rate. The functionals' values are def2-TZVPD single points by PySCF 2.15.1, in SMD water unless another continuum is named, on B3LYP-D4's structures, which a learned potential proposed, and with B3LYP-D4's vibrations. Any CCSD(T) is Psi4 1.11's DLPNO, with MP2's correction to the basis limit and ωB97M-V's solvation. The separate reactants are the cluster alone, and the etchant with its waters, each at 1 mol/L but for water, which is pure. Every method's barrier is along the path whose top is the lowest found by ωB97M-V, though it may start from a minimum beside that path, and every method's highest free energy is on that same path, which needn't be the lowest by the other methods. These calculations missed their check against measurements. ωB97M-V's barriers are 13 kJ/mol (17%) off on average for molecules in water, and order 49 of 53 clearly different pairs rightly, but its differences are about as far off as the measured ones are large. Against films' etch rates it's 27 kJ/mol (30%) off for Si, Ge and their compounds, and 44 (54%) too low for metals' oxides. It orders only 24 of 35 clear pairs of films rightly, and wrongly makes nitride faster than silica in dilute HF, and Ge slower than Si in H₂O₂.", "In our oxidations by peroxides, ωB97M-V is on average 14 kJ/mol (about 12% of the barrier) above CCSD(T) at 100 highest saddles whose O–O is over 1.7 Å, by up to 49, but on average level with it at 292 shorter ones. So a barrier with a long O–O is probably too high, and its choice between two mechanisms with unlike O–O lengths is unreliable.", "The products' complex is the lowest oxidised form that was found, which may lie further steps beyond the last saddle.", "The etchant's parts start together, and the cost of bringing them together from a dilute bath is left out."], "members": [{"member": "Si(SiH₃)₂(OH)–SiH₃", "ωB97M-V": 52.2, "PBE0-D3(BJ)": 56.9, "r²SCAN-D4": 45.2, "LC-ωPBE-D3(BJ)": 71.3, "ωB97M-V in C-PCM": 57.9}, {"member": "Si(GeH₃)₂(OH)–GeH₃", "ωB97M-V": 68.7, "PBE0-D3(BJ)": 71.7, "r²SCAN-D4": 61.4, "LC-ωPBE-D3(BJ)": 83.2, "ωB97M-V in C-PCM": 73.2}, {"member": "Ge(SiH₃)₂(OH)–SiH₃", "ωB97M-V": 55.8, "PBE0-D3(BJ)": 49.6, "r²SCAN-D4": 37.7, "LC-ωPBE-D3(BJ)": 80.2, "ωB97M-V in C-PCM": 56.0}, {"member": "Ge(GeH₃)₂(OH)–GeH₃", "ωB97M-V": 108.3, "PBE0-D3(BJ)": 95.0, "r²SCAN-D4": 65.5, "LC-ωPBE-D3(BJ)": 129.0, "ωB97M-V in C-PCM": 110.6}], "agreement": {"margin": 4.0, "all methods": {"on_each_member's_sign": {"agree": 4, "disagree": 0}, "on_each_pair's_order": {"agree": 4, "disagree": 1, "too_close_to_tell": 1}}, "PBE0-D3(BJ) against ωB97M-V": {"on_each_member's_sign": {"agree": 4, "disagree": 0}, "on_each_pair's_order": {"agree": 5, "disagree": 0, "too_close_to_tell": 1}, "mean_difference": -2.95, "mean_absolute_difference_as_percent_of_the_mean_size": 9.5, "mean_absolute_difference_in_changes_between_members_as_percent_of_their_mean_size": 34.9}, "r²SCAN-D4 against ωB97M-V": {"on_each_member's_sign": {"agree": 4, "disagree": 0}, "on_each_pair's_order": {"agree": 5, "disagree": 0, "too_close_to_tell": 1}, "mean_difference": -18.8, "mean_absolute_difference_as_percent_of_the_mean_size": 26.4, "mean_absolute_difference_in_changes_between_members_as_percent_of_their_mean_size": 65.2}, "LC-ωPBE-D3(BJ) against ωB97M-V": {"on_each_member's_sign": {"agree": 4, "disagree": 0}, "on_each_pair's_order": {"agree": 4, "disagree": 0, "too_close_to_tell": 2}, "mean_difference": 19.7, "mean_absolute_difference_as_percent_of_the_mean_size": 27.6, "mean_absolute_difference_in_changes_between_members_as_percent_of_their_mean_size": 17.3}, "ωB97M-V in C-PCM against ωB97M-V": {"on_each_member's_sign": {"agree": 4, "disagree": 0}, "on_each_pair's_order": {"agree": 5, "disagree": 0, "too_close_to_tell": 1}, "mean_difference": 3.17, "mean_absolute_difference_as_percent_of_the_mean_size": 4.5, "mean_absolute_difference_in_changes_between_members_as_percent_of_their_mean_size": 10.3}}}]}